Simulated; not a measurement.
{"property": "ideal shear strength", "host": "GaN", "host_structure": "wurtzite", "load": "shear on (1 0 -1 0) along [-1 2 -1 0]", "guest": "B on 1 of 8 Ga sites", "cell": "Ga7BN8", "series": ["The ideal strength of wurtzite GaN in shear on (1 0 -1 0) along [-1 2 -1 0], with a guest on 1 of 8 Ga sites", "The ideal strength of wurtzite GaN in shear on (1 0 -1 0) along [-1 2 -1 0], by its share of B on Ga sites"], "definition": "The crystal's (1 0 -1 0) planes, whose normal is z, are sheared evenly towards [-1 2 -1 0], which is x, with its atoms and the other five stresses relaxed. The guests form an ordered, neutral superlattice, whether or not so much would dissolve. Its planes of guests can set the peak, so a random solution's strength may be quite different. The ideal strength is the first peak of the true stress against the engineering strain, along a path that keeps the cell's periodicity and the symmetry that the load leaves. It is an upper bound for a crystal with no defects, and real ones usually fail far below it.", "method": "r²SCAN, PBEsol and RPBE each relaxed the crystal and followed its own path, in VASP 6.6.1 (a patched build), in a cell of 16 atoms with 576 k-points and Gaussian smearing of 0.1 eV. All values are from plane waves to 600 eV and the PAW datasets Ga_h, B_GW and N_GW_new. Stresses were corrected for the basis's Pulay stress. An optimiser of ours relaxed whatever the load's symmetry leaves free, until what was left should change the stress by about 1% or 0.02 GPa, though a point, even the peak, can be some 6% high where the crystal is about to give way. The highest point was then nudged, within that symmetry, and relaxed again more tightly. A fall of under 2% or 0.1 GPa isn't counted as a peak. The peak is the highest calculated point, so its strain can be off by half a step, and its stress can be about 2% low. HSE06 is a single point at r²SCAN's peak, on 27 k-points. Its stress is the slope of its energy along that path, with r²SCAN's change to the finer mesh added, so it only estimates its own peak. The runs had no spin. With no load, the cell was also relaxed from a shake, which found nothing over 0.015 eV lower. It was then relaxed with each unlike bond of the guest pulled open by 1 Å, which found nothing over 0.01 eV lower. The pure host's path, on its own usual k-mesh, was tested near its highest stress, and further back if it was unstable there. The test took the phonons by finite displacements (Phonopy), at the 8 wavevectors of a supercell of 32 atoms with 64 k-points, and long waves in every direction from the elastic constants under that stress. It misses instabilities at other wavevectors, and any that has healed by that strain. Wavevectors are in the conventional cell's reciprocal vectors. Gaps are those on the k-mesh. There is no spin–orbit coupling, zero-point motion or temperature.", "known_errors": "Values of this sort haven't been checked against measurements. In a sample of cases, a finer k-mesh with less smearing moved most peaks by under 1%, but several metals' by up to 7%. Where a curve pauses, the mesh can also decide whether that pause counts as the first peak, and so change the value severalfold. Single points in a second code, our DFT code, on the same structures gave most peak stresses within 2%, and all over 1 GPa within 6%. Where PBEsol's peak was estimated in the same way as HSE06's, as a test, it missed that functional's own by 1% at the median, but by over 10% in a few cases. ", "doubts": ["Some of these results are doubtful; see the notes after them."], "peak_stress_GPa": {"r2SCAN": 15.8, "PBEsol": 19.1, "RPBE": 13.7, "HSE06": 16.7}, "agreement": "The methods span 5.4 GPa, or 33% of their mean size.", "strain_at_the_peak_percent": {"r2SCAN": 14.9, "PBEsol": 22.8, "RPBE": 14.4}, "how_the_path_ends": {"r2SCAN": "The stress falls steeply or the crystal gives way between the peak and a strain of 15.3%. Followed on to a strain of 25.8%, it didn't climb clearly higher.", "PBEsol": "The stress passes through a smooth peak.", "RPBE": "The stress falls steeply or the crystal gives way between the peak and a strain of 14.9%. Followed on to a strain of 28.9%, it didn't climb clearly higher."}, "earlier_instability": "Whether a distortion that the path forbids sets in earlier wasn't tested. In r²SCAN, in the pure host, no tested phonon or long wave is clearly unstable at a strain of 24.5%, where the stress is 98% of its highest.", "pure_host_peak_stress_on_the_same_k_points_GPa": {"r2SCAN": 20.7, "PBEsol": 19.2, "RPBE": 18.6}, "change_from_the_pure_host_percent": {"r2SCAN": -23.7, "PBEsol": -0.6, "RPBE": -26.1}, "agreement_on_the_change": "A method is within 2 percentage points of zero, so the sign is unsure. The methods span 25.5 percentage points, or 152% of their mean size.", "unstrained_crystal": {"space_group": "P3m1 (156)", "conventional_cell_to_which_the_indices_refer_as_a_mean_over_the_supercell": {"r2SCAN": {"a_ang": 3.115, "c_ang": 5.055, "gamma": 120.0}, "PBEsol": {"a_ang": 3.111, "c_ang": 5.054, "gamma": 120.0}, "RPBE": {"a_ang": 3.168, "c_ang": 5.139, "gamma": 120.0}}, "volume_that_the_guest_adds_good_to_about_1_r2SCAN_ang3": -12.8, "structure_r2SCAN": {"cell_ang": [[0.0, 5.055, 0.0], [-3.115, 0.0, 5.395], [6.23, 0.0, 0.0]], "atoms_ang": ["Ga 0.061 2.520 1.763", "N 1.557 1.617 0.899", "N 0.195 4.487 1.686", "Ga 4.672 0.006 0.899", "Ga 3.054 2.520 1.763", "N 4.672 1.938 0.916", "N 2.920 4.487 1.686", "Ga 0.000 0.006 3.597", "Ga -1.557 2.520 4.566", "N -0.015 1.938 3.588", "N -1.557 4.487 4.721", "Ga 3.115 0.006 3.597", "Ga 1.557 2.535 4.496", "N 3.129 1.938 3.588", "N 1.557 4.448 4.496", "B 1.557 0.015 0.899"]}}, "path_r2SCAN": {"columns": ["strain_percent", "stress_GPa", "energy_meV_per_atom", "volume_change_percent", "strain_along_z_percent", "the_B–N_bond_that_stretches_most_ang", "gap_eV"], "rows": ["0.0 | 0.0 | 0.0 | 0.0 | 0.0 | 1.678 | 2.53", "1.4 | 1.72 | 0.8 | 0.0 | 0.0 | 1.688 | 2.49", "3.5 | 4.27 | 5.0 | 0.0 | 0.1 | 1.703 | 2.42", "7.0 | 8.36 | 19.7 | 0.0 | 0.3 | 1.733 | 2.3", "10.5 | 12.1 | 43.6 | -0.1 | 0.8 | 1.767 | 2.16", "12.2 | 13.8 | 58.7 | -0.2 | 1.0 | 1.788 | 2.1", "14.0 | 15.3 | 75.6 | -0.2 | 1.3 | 1.81 | 2.03", "14.9 | 15.8 | 84.4 | -0.1 | 1.4 | 1.885 | 2.02"]}, "path_PBEsol_strain_percent_and_stress_GPa": "0.0 0.0; 1.4 1.63; 3.5 4.06; 7.0 7.96; 10.5 11.5; 14.0 14.6; 17.5 17.1; 21.0 18.8; 22.8 19.1; 23.6 19.0; 24.5 16.8", "path_RPBE_strain_percent_and_stress_GPa": "0.0 0.0; 1.4 1.54; 3.5 3.81; 7.0 7.44; 10.5 10.8; 12.2 12.3; 14.0 13.6; 14.4 13.7", "at_the_highest_stress_r2SCAN": {"space_group": "P1 (1)", "stresses_xx_yy_zz_yz_xz_xy_GPa_tension_positive": [0.01, 0.02, 0.03, 0.01, 15.8, -0.02], "bonds_in_the_cell_with_their_lengths_unstrained_and_here_ang": ["1 B–N: 1.68 to 1.89", "1 Ga–N: 2.00 to 2.11", "1 Ga–N: 1.95 to 1.99", "1 Ga–N: 2.00 to 2.04", "1 Ga–N: 1.90 to 1.93", "2 Ga–N: 1.92 to 1.95", "1 Ga–N: 2.00 to 2.03", "18 more sets", "1 Ga–N: 2.00 to 1.96", "1 Ga–N: 2.00 to 1.95", "1 B–N: 1.68 to 1.58"], "structure": {"cell_ang": [[-0.06, 5.037, 0.0], [-2.277, -0.005, 5.473], [6.158, 0.0, 0.0]], "atoms_ang": ["Ga 0.246 2.514 1.810", "N 1.690 1.606 0.885", "N 0.310 4.489 1.753", "Ga 4.750 -0.003 0.903", "Ga 3.221 2.494 1.793", "N 4.801 1.928 0.886", "N 3.047 4.438 1.757", "Ga 0.590 0.008 3.663", "Ga -0.906 2.506 4.645", "N 0.593 1.942 3.619", "N -0.933 4.467 4.828", "Ga 3.660 0.001 3.616", "Ga 2.179 2.521 4.563", "N 3.710 1.926 3.595", "N 2.114 4.430 4.584", "B 1.559 0.030 0.883"]}}, "gaps_there_on_HSE06's_mesh_eV": {"HSE06": 2.88, "r2SCAN": 2.02}, "notes_on_the_results": {"doubts": ["In r²SCAN and RPBE the pure host peaks at a very different strain, so the change may compare unlike ways of failing."]}, "run_times": ["r²SCAN relaxation of the crystal, in VASP, 2 runs (4 atoms): 76 to 266 s each on 16 vCPUs (AMD EPYC).", "r²SCAN relaxations of the crystal with its guest, in VASP (16 atoms): 1,779 s on 32 vCPUs (AMD EPYC).", "r²SCAN relaxation of the crystal, in VASP, 2 runs (16 atoms): 1,844 to 4,809 s each on 32 vCPUs (AMD EPYC).", "r²SCAN relaxations along the path, in VASP, 18 runs (16 atoms): 1,245 to 13,911 s each on 32 vCPUs (AMD EPYC, Intel Xeon).", "r²SCAN relaxations along the path, in VASP, 5 runs (4 atoms): 1,262 to 1,467 s each on 16 vCPUs (AMD EPYC).", "r²SCAN phonons and stiffness of the unstrained crystal, in VASP (32 atoms): 2,977 s on 32 vCPUs (AMD EPYC).", "r²SCAN phonons and stiffness of the strained crystal, in VASP (32 atoms): 3,511 s on 32 vCPUs (Intel Xeon).", "HSE06 single point at the peak, in VASP (16 atoms): 2,555 s on 32 vCPUs (AMD EPYC).", "r²SCAN single point at the peak, in VASP (16 atoms): 172 s on 32 vCPUs (AMD EPYC).", "PBEsol relaxation of the crystal, in VASP (16 atoms): 181 s on 32 vCPUs (AMD EPYC).", "PBEsol relaxations along the path, in VASP, 4 runs (16 atoms): 1,332 to 4,008 s each on 32 vCPUs (AMD EPYC).", "PBEsol relaxation of the crystal, in VASP (4 atoms): 56 s on 16 vCPUs (Intel Xeon).", "PBEsol relaxations along the path, in VASP (4 atoms): 1,203 s on 16 vCPUs (AMD EPYC).", "RPBE relaxation of the crystal, in VASP (16 atoms): 246 s on 32 vCPUs (Intel Xeon).", "RPBE relaxations along the path, in VASP, 11 runs (16 atoms): 825 to 7,846 s each on 32 vCPUs (AMD EPYC, Intel Xeon).", "RPBE relaxation of the crystal, in VASP (4 atoms): 56 s on 16 vCPUs (AMD EPYC).", "RPBE relaxations along the path, in VASP (4 atoms): 1,207 s on 16 vCPUs (Intel Xeon)."]}